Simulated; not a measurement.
{"material": "P-3m1 SrMg₂N₂(0001) on F-43m InSb(111)A", "family": "junctions of semiconductors and insulators", "design": {"substrate": "InSb", "film": "SrMg2N2", "fit": 1}, "method": "One abrupt interface between two stoichiometric slabs in vacuum, at 0 K, with the film strained to the substrate. Indices are on the axes of each space group's standard setting. Each crystal was relaxed beforehand in r²SCAN+rVV10 in VASP. The learned potential PET-MAD ranked its faces and endings, and with D3 chose the arrangement, and but for magnetic metals and some other magnets set the film's thinning and inner displacements and each slab's far face, which DFT holds as they are. r²SCAN+rVV10 in our DFT code (PAW, 480 eV, dipole correction) relaxed up to 6 Å on each side of the interface, and the same atoms of each slab alone, for up to three pairs of endings. The values are those of the pair with the highest work of separation less the cost of its two cuts, which is the potential's less what the bare slabs gain in DFT. Band edges are those of the unstrained bulk crystals in HSE06, plus any spin–orbit shift from r²SCAN in VASP, lined up by the atoms' potentials in each slab's middle, and followed to the interface along any field there.", "check_against_measurements": {"summary": "The valence offsets were compared with published measurements on 103 pairs, whatever face was measured, and the conduction offsets on 40, many of them derived from measured gaps. They were 0.91 and 0.93 eV off (root mean square). Half of the valence offsets were within 0.38 eV, but 19 missed by over 1 eV, and the worst by 3.9 eV. Sorted afterwards, those with a face that is said to be made neutral by a partly filled plane, or with a warning of a field, did no better than predicting no change, and those with a gap of over 6 eV were about 1.2 eV off. The work and the dipole are unchecked. About a fifth of the library was added after this comparison: most of its magnets, ordered alloys and semimetals, every crystal of over 24 atoms, and those with Pr, Nd or a noble gas.", "properties": {"valence offset": {"bar": "missed, with a mean error in a change of 0.92 eV, against a bar of 0.35 and 1.76 for predicting no change", "least_change_taken_as_resolved": "0.95 eV"}, "conduction offset": {"bar": "missed, with a mean error in a change of 0.70 eV, against a bar of 0.35 and 1.42 for predicting no change", "least_change_taken_as_resolved": "0.95 eV"}}}, "known_limit": "Our DFT code often warns that a k-mesh, which is shifted off Γ, lacks the crystal's symmetry. For 107 bulk crystals with that warning, the HSE06 gaps were within 0.1 eV of VASP's. Its effect on the slabs is untested.", "warnings": ["Nothing tests how far the two crystals would react in time, or whether this interface could be grown. Other faces, endings or oxygen contents can give very different values."], "caution": "Some of these results are doubtful; see the notes after them.", "substrate": {"formula": "InSb", "space_group": "F-43m", "lattice_lengths_A": [6.528, 6.528, 6.528], "face": "(111)A", "cells_in_the_ending": 4, "outer_planes_before_relaxing": "In₃, Sb₄ at 0.9 Å", "on_the_relaxed_bare_face": "each element's outermost atom lies at a depth of 0.0 Å for In and 0.0 Å for Sb", "hse06_gap_eV": 0.09, "r2scan_rvv10_gap_without_spin_orbit_coupling_eV": 0.09, "spin_orbit_coupling_included": true, "bare_ionisation_energy_eV": 4.19, "bare_electron_affinity_eV": 4.11}, "film": {"formula": "SrMg2N2", "space_group": "P-3m1", "lattice_lengths_A": [3.603, 3.603, 6.334], "face": "(0001)", "cells_in_the_ending": 1, "outer_planes_before_relaxing": "Mg, N at 0.6 Å, Sr at 2.3 Å", "on_the_relaxed_bare_face": "each element's outermost atom lies at a depth of 0.0 Å for Mg, 0.6 Å for N and 2.4 Å for Sr", "note": "The lattice lengths are the unstrained crystal's, and the bare levels the strained film's.", "hse06_gap_eV": 2.95, "r2scan_rvv10_gap_without_spin_orbit_coupling_eV": 2.42, "spin_orbit_coupling_included": true, "bare_ionisation_energy_eV": 3.66, "bare_electron_affinity_eV": 0.72}, "fit": "7 cells of SrMg₂N₂(0001) on 4 of InSb(111)A, with [41-50] along [10-1], in 73.8 Å² and 153 atoms; the film is strained by −3.1% and −3.1% in the plane and +2.0% along its normal", "values": {"valence_offset_eV": -0.65, "conduction_offset_eV": 2.2, "work_of_separation_J_per_m2": 0.81, "shortest_distance_across_A": 2.32, "interface_dipole_eV": -1.19, "alignment": "straddling (type I), with the lower conduction edge in InSb and the higher valence edge in InSb"}, "standard_errors": {}, "definitions": {"valence_offset_eV": "The film's valence edge less the substrate's.", "conduction_offset_eV": "The film's conduction edge less the substrate's.", "work_of_separation_J_per_m2": "The energy to part the interface into two relaxed slabs, with the film still strained.", "shortest_distance_across_A": "The shortest distance between an atom of the substrate and one of the film.", "interface_dipole_eV": "How far joining raises the film's levels against the substrate's, from where a common vacuum level puts them."}, "search": ["the learned potential PET-MAD, with D3's dispersion, relaxed 32 placings of 2 pairs of endings, and has a work of separation of 0.94 J/m² for this one", "InSb(111)A is made neutral by a partly filled outer plane, and ends, before relaxing and in 4 cells of its face, in In₃, Sb₄ at 0.9 Å", "SrMg₂N₂ ends, before relaxing and in one cell of its face, in Mg, N at 0.6 Å, Sr at 2.3 Å"], "other_endings": ["in the same DFT with InSb ending in Sb, In₄ at 2.8 Å, which ranks 0.17 J/m² behind: valence offset −0.50 eV, conduction offset +2.35 eV, dipole −1.52 eV and work of separation 0.72 J/m², with a bare ionisation energy of 4.68 eV for InSb and N–Sb nearest across (its joined cell's furthest atom, of Sb, moved 2.91 Å; less sure, for charge in r²SCAN's own bands, a rearranged joined cell and a rearranged bare slab)"], "bonding": "shortest distance across 2.32 Å (N–In, the film's atom first); contacts within 1.17 times their covalent radii and 0.7 Å of both atoms' shortest: N–In 2.7 per nm² at 2.32–2.36 Å, Mg–In 8.1 per nm² at 2.85–3.31 Å, Mg–Sb 6.8 per nm² at 2.96–3.27 Å", "structure": {"cell_A": [[9.231, 0.0, 0.0], [-4.616, 7.995, 0.0], [0.0, 0.0, 56.0]], "symbols": "In Sb Sb Sb Sb In In In In Sb Sb Sb Sb In In In In Sb Sb Sb Sb In In In In Sb Sb Sb Sb In In In In Sb Sb Sb Sb In In In In Sb Sb Sb Sb In In In Mg N Sr N Mg Mg N Sr N Mg Mg N Sr N Mg Mg N Sr N Mg Mg N Sr N Mg Mg N Sr N Mg Mg N Sr N Mg Mg N Sr N Mg Mg N Sr N Mg Mg N Sr N Mg Mg N Sr N Mg Mg N Sr N Mg Mg N Sr N Mg Mg N Sr N Mg Mg N Sr N Mg Mg N Sr N Mg Mg N Sr N Mg Mg N Sr N Mg Mg N Sr N Mg Mg N Sr N Mg Mg N Sr N Mg", "substrate_atoms": 48, "positions_from_the_learned_potential_A": [[9.19, 0.01, 6.98], [4.62, 7.98, 9.92], [-2.29, 3.99, 9.51], [0.0, 7.96, 9.51], [2.29, 4.0, 9.52], [2.42, 1.38, 10.57], [-0.0, 5.32, 10.56], [6.81, 1.38, 10.57], [4.62, 5.19, 10.57], [2.31, 1.33, 13.43], [0.0, 5.33, 13.43], [6.92, 1.33, 13.43], [4.62, 5.33, 13.43], [4.62, 2.66, 14.37], [2.31, 6.66, 14.37], [0.0, 2.66, 14.37], [-2.31, 6.66, 14.37], [4.62, 2.66, 17.19], [2.31, 6.66, 17.19], [0.0, 2.66, 17.19], [-2.31, 6.66, 17.19], [-2.31, 4.0, 18.14], [-4.62, 7.99, 18.14], [2.31, 4.0, 18.14], [0.0, 7.99, 18.14], [-2.31, 4.0, 20.96], [-4.62, 7.99, 20.96], [2.31, 4.0, 20.96], [0.0, 7.99, 20.96], [-0.0, 5.33, 21.91], [2.31, 1.33, 21.91], [4.62, 5.33, 21.91], [6.92, 1.33, 21.91], [-0.0, 5.37, 24.75], [2.34, 1.31, 24.73], [4.56, 5.35, 24.71], [6.91, 1.41, 24.72], [2.3, 6.75, 25.66], [4.6, 2.72, 25.7], [-2.36, 6.63, 25.68], [0.04, 2.69, 25.59], [2.52, 6.99, 28.5], [4.51, 2.81, 28.57], [-2.6, 6.57, 28.53], [0.2, 2.15, 28.34], [-1.98, 3.72, 29.16], [-0.15, 7.94, 28.51], [1.79, 4.35, 29.15], [0.94, 1.16, 49.02], [2.92, 0.78, 48.41], [2.25, 2.7, 46.63], [0.94, 1.17, 44.8], [2.91, 0.78, 44.25], [0.93, 1.17, 42.54], [2.91, 0.78, 41.97], [2.25, 2.69, 40.17], [0.93, 1.17, 38.36], [2.91, 0.78, 37.79], [0.93, 1.18, 36.08], [2.9, 0.79, 35.56], [2.25, 2.69, 33.69], [0.91, 1.15, 32.07], [2.89, 0.79, 31.34], [6.87, 0.02, 49.02], [4.23, 7.64, 48.41], [8.19, 1.56, 46.63], [6.87, 0.02, 44.8], [4.23, 7.64, 44.25], [6.87, 0.02, 42.54], [4.23, 7.64, 41.97], [8.19, 1.55, 40.17], [6.87, 0.02, 38.36], [4.23, 7.64, 37.79], [6.86, 0.02, 36.09], [4.22, 7.64, 35.53], [8.17, 1.51, 33.71], [6.86, 0.02, 32.07], [4.21, 7.62, 31.26], [4.89, 5.73, 49.02], [-2.36, 5.35, 48.41], [-3.02, 7.27, 46.63], [4.89, 5.73, 44.8], [-2.36, 5.35, 44.25], [4.89, 5.73, 42.54], [-2.36, 5.35, 41.97], [-3.02, 7.26, 40.17], [4.89, 5.73, 38.36], [-2.36, 5.35, 37.79], [4.89, 5.73, 36.08], [-2.35, 5.34, 35.52], [-3.03, 7.28, 33.75], [4.89, 5.74, 32.09], [-2.42, 5.55, 31.31], [-1.04, 6.87, 49.02], [0.94, 6.49, 48.41], [4.89, 0.41, 46.63], [-1.04, 6.88, 44.8], [0.93, 6.5, 44.25], [-1.04, 6.88, 42.54], [0.93, 6.5, 41.97], [4.89, 0.4, 40.17], [-1.04, 6.88, 38.36], [0.93, 6.5, 37.79], [-1.05, 6.87, 36.09], [0.93, 6.47, 35.52], [4.89, 0.4, 33.75], [-1.01, 6.89, 32.07], [0.95, 6.57, 31.25], [1.6, 4.59, 49.02], [3.58, 4.21, 48.41], [2.91, 6.12, 46.63], [1.59, 4.59, 44.8], [3.57, 4.21, 44.25], [1.59, 4.59, 42.54], [3.57, 4.21, 41.97], [2.91, 6.11, 40.17], [1.59, 4.59, 38.36], [3.57, 4.21, 37.79], [1.6, 4.59, 36.08], [3.58, 4.21, 35.52], [2.93, 6.12, 33.7], [1.63, 4.52, 31.45], [3.78, 4.16, 31.29], [4.23, 2.31, 49.02], [6.21, 1.93, 48.41], [5.55, 3.84, 46.63], [4.23, 2.31, 44.8], [6.21, 1.93, 44.25], [4.23, 2.31, 42.54], [6.21, 1.93, 41.97], [5.55, 3.83, 40.17], [4.23, 2.31, 38.36], [6.21, 1.93, 37.79], [4.23, 2.31, 36.09], [6.22, 1.93, 35.56], [5.57, 3.82, 33.72], [4.23, 2.29, 32.13], [6.1, 1.81, 31.27], [-1.7, 3.45, 49.02], [0.28, 3.07, 48.41], [-0.38, 4.98, 46.63], [-1.7, 3.45, 44.8], [0.27, 3.07, 44.25], [-1.7, 3.45, 42.54], [0.28, 3.07, 41.97], [-0.38, 4.97, 40.17], [-1.7, 3.45, 38.36], [0.27, 3.07, 37.79], [-1.7, 3.45, 36.09], [0.27, 3.08, 35.5], [-0.39, 4.98, 33.69], [-1.78, 3.49, 31.49], [0.25, 2.89, 31.18]], "relaxed_positions_A": [[9.19, 0.01, 6.98], [4.62, 7.98, 9.92], [-2.29, 3.99, 9.51], [0.0, 7.96, 9.51], [2.29, 4.0, 9.52], [2.42, 1.38, 10.57], [-0.0, 5.32, 10.56], [6.81, 1.38, 10.57], [4.62, 5.19, 10.57], [2.31, 1.33, 13.43], [0.0, 5.33, 13.43], [6.92, 1.33, 13.43], [4.62, 5.33, 13.43], [4.62, 2.66, 14.37], [2.31, 6.66, 14.37], [0.0, 2.66, 14.37], [-2.31, 6.66, 14.37], [4.62, 2.66, 17.19], [2.31, 6.66, 17.19], [0.0, 2.66, 17.19], [-2.31, 6.66, 17.19], [-2.31, 4.0, 18.14], [-4.62, 7.99, 18.14], [2.31, 4.0, 18.14], [0.0, 7.99, 18.14], [-2.31, 4.0, 20.96], [-4.62, 7.99, 20.96], [2.31, 4.0, 20.96], [0.0, 7.99, 20.96], [0.0, 5.33, 21.91], [2.31, 1.33, 21.91], [4.62, 5.33, 21.91], [6.92, 1.33, 21.91], [-0.03, 5.38, 24.74], [2.33, 1.29, 24.73], [4.53, 5.32, 24.72], [6.91, 1.4, 24.73], [2.27, 6.74, 25.67], [4.58, 2.69, 25.74], [-2.4, 6.61, 25.68], [0.04, 2.7, 25.59], [2.48, 6.97, 28.5], [4.47, 2.7, 28.63], [-2.75, 6.56, 28.53], [0.2, 2.17, 28.35], [-2.01, 3.71, 29.19], [-0.24, 7.81, 28.6], [1.84, 4.33, 29.19], [0.95, 1.17, 49.06], [2.93, 0.79, 48.44], [2.27, 2.71, 46.66], [0.95, 1.17, 44.84], [2.93, 0.79, 44.28], [0.95, 1.17, 42.57], [2.93, 0.79, 42.01], [2.27, 2.7, 40.2], [0.95, 1.17, 38.39], [2.93, 0.79, 37.83], [0.94, 1.18, 36.12], [2.92, 0.8, 35.58], [2.27, 2.7, 33.73], [0.93, 1.16, 32.1], [2.9, 0.83, 31.37], [6.88, 0.03, 49.06], [4.25, 7.64, 48.44], [8.2, 1.56, 46.66], [6.88, 0.03, 44.84], [4.24, 7.65, 44.28], [6.88, 0.03, 42.57], [4.25, 7.65, 42.01], [8.2, 1.55, 40.2], [6.88, 0.03, 38.39], [4.24, 7.65, 37.83], [6.88, 0.03, 36.12], [4.24, 7.65, 35.55], [8.19, 1.52, 33.75], [6.89, 0.03, 32.1], [4.24, 7.64, 31.3], [4.91, 5.74, 49.06], [-2.35, 5.36, 48.44], [-3.01, 7.28, 46.66], [4.91, 5.74, 44.84], [-2.35, 5.36, 44.28], [4.9, 5.74, 42.57], [-2.35, 5.36, 42.01], [-3.01, 7.26, 40.2], [4.9, 5.74, 38.39], [-2.35, 5.36, 37.83], [4.91, 5.74, 36.11], [-2.33, 5.35, 35.54], [-3.01, 7.29, 33.77], [4.91, 5.76, 32.11], [-2.4, 5.56, 31.33], [-1.03, 6.88, 49.06], [0.95, 6.5, 48.44], [4.9, 0.42, 46.66], [-1.03, 6.88, 44.84], [0.95, 6.5, 44.28], [-1.03, 6.88, 42.57], [0.95, 6.5, 42.01], [4.9, 0.41, 40.2], [-1.03, 6.88, 38.39], [0.95, 6.5, 37.83], [-1.03, 6.89, 36.12], [0.94, 6.48, 35.54], [4.9, 0.41, 33.77], [-0.98, 6.91, 32.04], [0.98, 6.57, 31.29], [1.61, 4.6, 49.06], [3.59, 4.22, 48.44], [2.93, 6.13, 46.66], [1.61, 4.6, 44.84], [3.59, 4.22, 44.28], [1.61, 4.6, 42.57], [3.59, 4.22, 42.01], [2.93, 6.12, 40.2], [1.61, 4.6, 38.39], [3.59, 4.22, 37.83], [1.61, 4.6, 36.11], [3.59, 4.22, 35.55], [2.95, 6.13, 33.73], [1.65, 4.53, 31.49], [3.79, 4.18, 31.33], [4.25, 2.31, 49.06], [6.23, 1.93, 48.44], [5.56, 3.85, 46.66], [4.25, 2.32, 44.84], [6.22, 1.94, 44.28], [4.25, 2.32, 42.57], [6.22, 1.94, 42.01], [5.56, 3.84, 40.2], [4.24, 2.32, 38.39], [6.22, 1.94, 37.83], [4.24, 2.32, 36.12], [6.23, 1.94, 35.58], [5.58, 3.83, 33.76], [4.25, 2.31, 32.16], [6.12, 1.83, 31.31], [-1.69, 3.46, 49.06], [0.29, 3.08, 48.44], [-0.37, 4.99, 46.66], [-1.69, 3.46, 44.84], [0.29, 3.08, 44.28], [-1.69, 3.46, 42.57], [0.29, 3.08, 42.01], [-0.37, 4.98, 40.2], [-1.69, 3.46, 38.39], [0.29, 3.08, 37.83], [-1.69, 3.45, 36.13], [0.28, 3.09, 35.53], [-0.38, 5.0, 33.73], [-1.77, 3.5, 31.53], [0.26, 2.92, 31.22]], "largest_force_eV_per_A": 0.054}, "notes_on_the_results": {"warnings": ["The slab of InSb carries a field, by which its levels are put 0.32 eV lower at the interface than in its middle. The values are less sure for that.", "Alone, the slab of InSb has states deep in its gap, as a face that isn't fully reconstructed does. Its bare levels, the dipole and the work may therefore be far from a real surface's, and so may the line-up where the crystals hardly bond.", "r²SCAN inverts InSb's bands, at least with spin–orbit coupling, so its shifts are those of its p and s levels at Γ, which were told apart once beforehand. Its edges are less sure for that.", "The joined cell has next to no gap in r²SCAN, so the offsets depend on how the states there are filled."]}, "run_times": ["structure search with the learned potential PET-MAD and D3 (153 atoms): 212 s on 16 vCPUs (Intel Xeon).", "r²SCAN+rVV10 potentials and edges of a bulk crystal in our DFT code, 2 runs (2 to 5 atoms): 5 to 6 s each on 16 vCPUs (AMD EPYC).", "HSE06 band edges of a bulk crystal in our DFT code, 2 runs (2 to 5 atoms): 6 to 9 s each on 16 vCPUs (AMD EPYC, Intel Xeon).", "r²SCAN+rVV10 relaxation of a slab in our DFT code, 5 runs (48 to 153 atoms): 49 to 484 s each on 16 vCPUs (AMD EPYC, Intel Xeon).", "r²SCAN+rVV10 single point of a slab in our DFT code, 5 runs (48 to 153 atoms): 67 to 704 s each on 16 vCPUs (AMD EPYC, Intel Xeon)."]}